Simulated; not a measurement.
{"formula": "Na4IrO5", "space_group": "P-1", "property": "Bader charges", "method": {"name": "r²SCAN, with Bader's analysis of the density", "program": "our DFT code", "known_error": "In our tests on over 100 crystals, our DFT code's and VASP's mean charges of an element differed by 0.01 e in the median, and by about 0.3 e at most, in perchlorates, where our DFT code's match a calculation with all the electrons."}, "notes": ["Sites are numbered by element in the order of the structure's list, and are given only where an element's atoms differ by 0.05 e or more.", "A Bader charge is not an oxidation state: in a salt it's usually smaller, and in an alloy it also counts how the atoms share the space.", "Our own script averages the atoms' charges, and gives any maximum of the density on a bond between two like atoms of a non-metal or metalloid to those atoms.", "The values leave out spin–orbit coupling.", "The remaining notes are on the crystal's structure and ground state.", "With spin–orbit coupling a gap in r²SCAN is usually too narrow, so it needn't be nearer the real one than the gap without.", "The magnetic orders were compared without spin–orbit coupling, which is strong on Ir, and can change which is lowest.", "r²SCAN can choose the wrong magnetic order, or give one to a crystal that really has none."], "caution": "The crystal's structure or ground state is in some doubt; see the notes after the results.", "structure": {"cell": {"a": 5.617, "b": 5.631, "c": 8.433, "alpha": 109.2, "beta": 101.54, "gamma": 102}, "sites": [["Na", "1a", 0, 0, 0], ["Na", "1f", 0.5, 0, 0.5], ["Na", "2i", 0.0853, 0.198, 0.7041], ["Na", "2i", 0.202, 0.4001, 0.4008], ["Na", "2i", 0.2918, 0.5827, 0.0967], ["Ir", "2i", 0.3971, 0.8013, 0.7979], ["O", "2i", 0.1001, 0.6275, 0.8439], ["O", "2i", 0.1891, 0.8169, 0.5956], ["O", "2i", 0.3028, 0.0198, 0.2422], ["O", "2i", 0.3856, 0.1572, 0.9626], ["O", "2i", 0.4412, 0.4705, 0.6823]], "relaxed_in": "r²SCAN", "starting_structure": "a guess, made by putting other elements into another crystal's structure, and relaxing or resizing it with learned potentials"}, "values": {"mean_charges_e": {"Na": 0.87, "Ir": 2.2, "O": -1.13}, "charges_of_unlike_sites_e": {"O1": -1.16, "O2": -1.13, "O3": -1.16, "O4": -1.12, "O5": -1.1}, "mean_basin_volumes_Å3": {"Na": 7.9, "Ir": 11.0, "O": 15.0}}, "ground_state": {"method": "r²SCAN", "program": "our DFT code", "energy_above_hull_meV_per_atom": 0, "magnetic_order": "antiferromagnetic"}, "notes_on_the_results": {"notes": ["The remaining notes are on the crystal's structure and ground state.", "The ground state's band edges weren't searched for again with spin–orbit coupling, so its gap with that may be too wide.", "Without a U, the gap in r²SCAN of a compound with moments on an open d shell can be several times too narrow."]}, "run_times": {"this_property": ["Our DFT code, r²SCAN single point with Bader charges (40 atoms, 96 k-points, spin-polarised): 70 s on 16 vCPUs (Intel Xeon)."]}}